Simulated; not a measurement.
{"series": "Adsorption of the compounds SiX4 on bare β-Ga₂O₃(010)", "what_changes": "the ligands", "about": "These values are gathered from the members' own records, and the series may have further members that aren't given here. A pair of members is compared in the methods that have both. The methods disagree on it if two put it in opposite orders, each by more than any stated margin, and it's otherwise too close to tell if one is within that margin. Signs are counted likewise. A percentage is null where the mean size is within the margin. Agreement between methods doesn't show that they're right.", "quantities": [{"quantity": "adsorption energy, in eV", "methods_and_checks": ["Plane-wave PAW DFT, with one adsorbate in a periodic slab's cell. A learned potential proposed the poses, r²SCAN+rVV10 relaxed the best, and the other functionals took its lowest structure, which they relaxed again on metals and left as it was elsewhere, so another form may be lower in them. Each value is for the lowest structure found in which the adsorbate stays whole, counted from the clean slab and the free adsorbate, and is negative for binding. A member that reacted in every start, or in effect in its lowest structure, is missing. Reactions weren't searched for and no barrier was calculated, so a member with no remark on a lower product may be only metastable too. Members can also differ in their cell, as each one's coverage shows, and unlike surfaces in their slab's thickness and in how fully they're ended."], "members": [{"member": "SiH4", "note": "0.7 per nm²; Si bonded to the surface's O at 1.82 Å, with 2 Si–H bonds much stretched; counted from a metastable form of the clean slab; the search also met a lower product of a reaction, at -2.41 eV in r²SCAN+rVV10; its class is unchecked against measurements; its own record has a doubt", "r²SCAN+rVV10": -1.54, "rev-vdW-DF2": -1.18, "RPBE-D3": -0.95, "HSE06-D3": -1.6, "ωB97M-V": -1.42}, {"member": "SiF4", "note": "0.7 per nm²; Si bonded to the surface's O at 1.85 Å; counted from a metastable form of the clean slab; the search also met a lower product of a reaction, at -2.64 eV in r²SCAN+rVV10; its class is unchecked against measurements", "r²SCAN+rVV10": -2.26, "rev-vdW-DF2": -1.68, "RPBE-D3": -1.26, "HSE06-D3": -2.15, "ωB97M-V": -2.25}, {"member": "SiCl4", "note": "0.7 per nm²; Si bonded to the surface's O at 1.80 Å; counted from a metastable form of the clean slab; the search also met a lower product of a reaction, at -5.22 eV in r²SCAN+rVV10; its class is unchecked against measurements", "r²SCAN+rVV10": -2.14, "rev-vdW-DF2": -1.81, "RPBE-D3": -1.36, "HSE06-D3": -2.28, "ωB97M-V": -2.26}, {"member": "SiMe4", "note": "0.7 per nm²; C partly bonded to the surface's Ga at 2.51 Å; counted from a metastable form of the clean slab; its class is unchecked against measurements", "r²SCAN+rVV10": -0.9, "rev-vdW-DF2": -0.65, "RPBE-D3": -0.59, "HSE06-D3": -0.92, "ωB97M-V": -0.89}, {"member": "Si(OEt)4", "note": "0.7 per nm²; Si bonded to the surface's O at 1.76 Å, with 1 Ga–O bond of the slab opened; counted from a metastable form of the clean slab; its class is unchecked against measurements", "r²SCAN+rVV10": -3.67, "rev-vdW-DF2": -3.06, "RPBE-D3": -2.69, "HSE06-D3": -3.65, "ωB97M-V": -3.8}], "agreement": {"margin": 0.05, "all methods": {"on_each_member's_sign": {"agree": 5, "disagree": 0}, "on_each_pair's_order": {"agree": 9, "disagree": 1}}, "rev-vdW-DF2 against r²SCAN+rVV10": {"on_each_member's_sign": {"agree": 5, "disagree": 0}, "on_each_pair's_order": {"agree": 9, "disagree": 1}, "mean_difference": 0.426, "mean_absolute_difference_as_percent_of_the_mean_size": 20.3, "mean_absolute_difference_in_changes_between_members_as_percent_of_their_mean_size": 15.5}, "RPBE-D3 against r²SCAN+rVV10": {"on_each_member's_sign": {"agree": 5, "disagree": 0}, "on_each_pair's_order": {"agree": 9, "disagree": 1}, "mean_difference": 0.732, "mean_absolute_difference_as_percent_of_the_mean_size": 34.8, "mean_absolute_difference_in_changes_between_members_as_percent_of_their_mean_size": 28.3}, "HSE06-D3 against r²SCAN+rVV10": {"on_each_member's_sign": {"agree": 5, "disagree": 0}, "on_each_pair's_order": {"agree": 9, "disagree": 1}, "mean_difference": -0.018, "mean_absolute_difference_as_percent_of_the_mean_size": 3.3, "mean_absolute_difference_in_changes_between_members_as_percent_of_their_mean_size": 9.3}, "ωB97M-V against r²SCAN+rVV10": {"on_each_member's_sign": {"agree": 5, "disagree": 0}, "on_each_pair's_order": {"agree": 9, "disagree": 0, "too_close_to_tell": 1}, "mean_difference": -0.022, "mean_absolute_difference_as_percent_of_the_mean_size": 3.7, "mean_absolute_difference_in_changes_between_members_as_percent_of_their_mean_size": 10.1}}}]}